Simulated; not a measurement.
{"material": "P-3m1 Bi₄GeTe₇(0001) on R3m InSe(0001)", "family": "junctions of semiconductors and insulators", "design": {"substrate": "InSe R3m", "film": "Bi4GeTe7", "fit": 1}, "method": "Our DFT code. r²SCAN+rVV10 with PAW at 480 eV and a dipole correction, on two stoichiometric slabs that meet at one interface, in vacuum. A metal's slab is about 12 Å thick, and another's about 18 to 22 Å, or less in the densest crystals. The learned potential PET-MAD, with D3, thins the strained film, relaxes each slab's far face, and searches the placings of a few stored endings. It moves a magnetic metal, and some other magnets, only as a whole, and those thin as a usual metal does. For up to three pairs of endings, DFT then relaxes up to 6 Å on each side of the interface, with the rest of the film rigid, and the same atoms of each slab alone. The values are those of the pair with the highest work of separation less the cost of its two cuts, which is the potential's less what the bare slabs gain in DFT. Band edges are the unstrained bulk crystals' in HSE06, plus spin–orbit shifts from r²SCAN in VASP where an element is as heavy as Cu (in a magnet, only with Se, Br, Te or I). They are lined up by the atoms' potentials in each slab's middle, and followed to the interface along any field there. Where a metal's carriers enter r²SCAN's own bands, they are read just behind the relaxed atoms. The crystals were relaxed once beforehand in VASP's r²SCAN+rVV10, and PET-MAD ranked their faces.", "check_against_measurements": {"summary": "The valence offsets were compared with published measurements on 103 pairs, whatever face was measured, and the conduction offsets on 40, many of them derived from measured gaps. They were 0.91 and 0.93 eV off (root mean square). Half of the valence offsets were within 0.38 eV, but 19 missed by over 1 eV, and the worst by 3.9 eV. Sorted afterwards, those with a face that is said to be made neutral by a partly filled plane, or with a warning of a field, did no better than predicting no change, and those with a gap of over 6 eV were about 1.2 eV off. The work and the dipole are unchecked. About a fifth of the library was added after this comparison: most of its magnets, ordered alloys and semimetals, every crystal of over 24 atoms, and those with Pr, Nd or a noble gas.", "properties": {"valence offset": {"bar": "missed, with a mean error in a change of 0.92 eV, against a bar of 0.35 and 1.76 for predicting no change", "least_change_taken_as_resolved": "0.95 eV"}, "conduction offset": {"bar": "missed, with a mean error in a change of 0.70 eV, against a bar of 0.35 and 1.42 for predicting no change", "least_change_taken_as_resolved": "0.95 eV"}}}, "known_limit": "Our DFT code often warns that a k-mesh, which is shifted off Γ, lacks the crystal's symmetry. For 107 bulk crystals with that warning, the HSE06 gaps were within 0.1 eV of VASP's. Its effect on the slabs is untested.", "no_result": "The band edges of bulk Bi₄GeTe₇ couldn't be calculated, so no DFT was run on the interface. The electrons did not reach self-consistency.", "run_times": ["structure search with the learned potential PET-MAD and D3 (192 atoms): 192 s on 16 vCPUs (AMD EPYC).", "r²SCAN+rVV10 potentials and edges of a bulk crystal in our DFT code, 2 runs (4 to 12 atoms): 7 to 8 s each on 16 vCPUs (AMD EPYC, Intel Xeon).", "HSE06 band edges of a bulk crystal in our DFT code, 2 runs (4 to 12 atoms): 13 to 29 s each on 16 vCPUs (AMD EPYC)."]}